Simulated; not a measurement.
{"series": "Adsorption of the compounds MH4 on GaN(0001), with NH₂ on three in four of the top Ga atoms and NH₃ on the rest", "what_changes": "the central atom M", "about": "These values are gathered from the members' own records, and the series may have further members that aren't given here. A pair of members is compared in the methods that have both. The methods disagree on it if two put it in opposite orders, each by more than any stated margin, and it's otherwise too close to tell if one is within that margin. Signs are counted likewise. A percentage is null where the mean size is within the margin. Agreement between methods doesn't show that they're right.", "quantities": [{"quantity": "adsorption energy, in eV", "methods_and_checks": ["Plane-wave PAW DFT, with one adsorbate in a periodic slab's cell. A learned potential proposed the poses, r²SCAN+rVV10 relaxed the best, and the other functionals took its lowest structure, which they relaxed again on metals and left as it was elsewhere, so another form may be lower in them. Each value is for the lowest structure found in which the adsorbate stays whole, counted from the clean slab and the free adsorbate, and is negative for binding. A member that reacted in every start, or in effect in its lowest structure, is missing. Reactions weren't searched for and no barrier was calculated, so a member with no remark on a lower product may be only metastable too. Members can also differ in their cell, as each one's coverage shows, and unlike surfaces in their slab's thickness and in how fully they're ended."], "members": [{"member": "CH4", "note": "1.0 per nm²; no bond to the surface; its class is unchecked against measurements", "r²SCAN+rVV10": -0.14, "rev-vdW-DF2": -0.12, "RPBE-D3": -0.15, "HSE06-D3": -0.15, "ωB97M-V": -0.15}, {"member": "SiH4", "note": "1.0 per nm²; no bond to the surface; its class is unchecked against measurements", "r²SCAN+rVV10": -0.23, "rev-vdW-DF2": -0.19, "RPBE-D3": -0.21, "HSE06-D3": -0.26, "ωB97M-V": -0.25}, {"member": "GeH4", "note": "1.0 per nm²; no bond to the surface; its class is unchecked against measurements", "r²SCAN+rVV10": -0.22, "rev-vdW-DF2": -0.18, "RPBE-D3": -0.21, "HSE06-D3": -0.26, "ωB97M-V": -0.24}], "agreement": {"margin": 0.05, "all methods": {"on_each_member's_sign": {"agree": 3, "disagree": 0}, "on_each_pair's_order": {"agree": 2, "disagree": 0, "too_close_to_tell": 1}}, "rev-vdW-DF2 against r²SCAN+rVV10": {"on_each_member's_sign": {"agree": 3, "disagree": 0}, "on_each_pair's_order": {"agree": 2, "disagree": 0, "too_close_to_tell": 1}, "mean_difference": 0.0333, "mean_absolute_difference_as_percent_of_the_mean_size": 16.9, "mean_absolute_difference_in_changes_between_members_as_percent_of_their_mean_size": 22.2}, "RPBE-D3 against r²SCAN+rVV10": {"on_each_member's_sign": {"agree": 3, "disagree": 0}, "on_each_pair's_order": {"agree": 2, "disagree": 0, "too_close_to_tell": 1}, "mean_difference": 0.00667, "mean_absolute_difference_as_percent_of_the_mean_size": 6.8, "mean_absolute_difference_in_changes_between_members_as_percent_of_their_mean_size": 33.3}, "HSE06-D3 against r²SCAN+rVV10": {"on_each_member's_sign": {"agree": 3, "disagree": 0}, "on_each_pair's_order": {"agree": 2, "disagree": 0, "too_close_to_tell": 1}, "mean_difference": -0.0267, "mean_absolute_difference_as_percent_of_the_mean_size": 13.6, "mean_absolute_difference_in_changes_between_members_as_percent_of_their_mean_size": 33.3}, "ωB97M-V against r²SCAN+rVV10": {"on_each_member's_sign": {"agree": 3, "disagree": 0}, "on_each_pair's_order": {"agree": 2, "disagree": 0, "too_close_to_tell": 1}, "mean_difference": -0.0167, "mean_absolute_difference_as_percent_of_the_mean_size": 8.5, "mean_absolute_difference_in_changes_between_members_as_percent_of_their_mean_size": 11.1}}}]}